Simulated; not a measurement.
{"subject": "The ideal tensile strength of the Σ59 (553)[1-10] symmetric tilt boundary of Cu (fcc)", "series": ["Tensile strength of grain boundaries in Cu (fcc): symmetric tilt about [1-10]", "Tensile strength of the Σ59 (553)[1-10] symmetric tilt boundary in fcc crystals"], "method": "Plane-wave PAW DFT in VASP 6.6.1 (our patched build, which its runs name), at 0 K, without vibrations or spin–orbit coupling. A periodic bicrystal is stretched along its boundaries' normal, with its width held at the bulk's and no shear strain, and its atoms are relaxed at each step. The strength is the highest normal stress on that path. r²SCAN, PBEsol and RPBE each have a path of their own, on their own lattice and with their own random shaking. The cell is too small for a crack or a dislocation to start locally, so this is an ideal strength, far above a real one. The cell has 50 sites, is 2.5 Å across at its narrowest, and has two equivalent boundaries about 12 Å apart. Their starting form was proposed by a search on potentials, relaxed by DFT in our DFT code, and scaled to VASP's lattice. Strains count from that clean cell's height. The steps are of 3% strain, until the stress has fallen by a fifth, or for three steps after its highest. A bicrystal goes on past such a fall while it has slid more than it has opened, and for up to six steps after its highest while its stress is rising again. Two more, of 1.5% and 0.75%, then start from the highest point so far, and from any earlier peak that it fell a fifth from. Each step's start is shaken by 0.02 Å, and relaxed without symmetry, by an optimiser of ours, to 0.008 eV/Å, or until its stress is 30% under the highest. So a stress that is marked as not fully relaxed shows only where we stopped, and might have fallen to nothing. No test for saddles follows, and the highest point usually lies slightly past an instability. The perfect crystal is stretched along the same direction, but unshaken and in its smallest cell, so no slip or longer wave can lower its strength. The datasets are Cu, the cutoff is 450 eV, and the Gaussian smearing is 0.15 eV. The bicrystal's mesh is 11×3×1. Stresses are corrected for the basis's own (Pulay) stress, which was found from the bulk's energies, and is +0.9 GPa in r²SCAN. The k-points that are listed for the lattice's runs are counted before the crystal's symmetry reduced them. The paths have no spin.", "known_errors": "In our tests, other shaking and a finer k-mesh changed 15 strengths of six boundaries by a median 2%, but one by over 10% (Cu with Bi), and moved Cu's stresses before the peak by up to 9% of its strength, and Al's by about 5%. Merely rerunning an Ir boundary that rearranges changed its strength by up to 12%. Doubling the cell's narrow side lowered the strength of Mo's Σ5 (310) by 11%, and made the Σ3 (111) of Mo and W give way sooner too, but didn't change that of NiAl's Σ5 (310). A second code, our DFT code, with the unstretched cell's height and shear relaxed, gave seven r²SCAN strengths from 5% lower to 0.5% higher. ", "lab_check": "Ideal strengths of grain boundaries have no lab check, as real ones fail from flaws at far lower stresses.", "doubts": ["Some of these results are doubtful; see the notes after them."], "the_perfect_crystal": {"strain_percent_and_stress_GPa": {"r²SCAN": [[0.0, 0.0], [3.0, 6.8], [6.0, 12.3], [9.0, 16.6], [12.0, 19.7], [15.0, 21.9], [18.0, 23.1], [21.0, 23.6], [24.0, 23.6], [24.75, 23.6], [25.5, 23.5], [27.0, 23.3], [30.0, 22.6], [33.0, 21.5]], "PBEsol": [[0.0, 0.0], [3.0, 7.1], [6.0, 12.7], [9.0, 17.1], [12.0, 20.3], [15.0, 22.6], [18.0, 23.9], [21.0, 24.6], [24.0, 24.8], [24.75, 24.8], [25.5, 24.8], [27.0, 24.6], [30.0, 24.1], [33.0, 23.1]], "RPBE": [[0.0, 0.0], [3.0, 5.1], [6.0, 9.2], [9.0, 12.5], [12.0, 14.9], [15.0, 16.6], [18.0, 17.5], [21.0, 17.9], [24.0, 18.0], [24.75, 17.9], [25.5, 17.9], [27.0, 17.7], [30.0, 17.2], [33.0, 16.2]]}, "strength_GPa": {"r²SCAN": 23.6, "PBEsol": 24.8, "RPBE": 18.0}, "r²SCAN_at_the_highest_stress": {"mean_sideways_stress_GPa": 11.3, "shear_stress_on_the_plane_GPa": 2.9}}, "the_boundary": {"strain_percent_and_stress_GPa": {"r²SCAN": [[0.0, 0.1], [3.0, 5.9], [6.0, 9.7], [9.0, 11.8], [9.75, 12.5], [10.5, 9.5], [12.0, 10.9], [15.0, 8.7, "not fully relaxed"]], "PBEsol": [[0.0, 0.2], [3.0, 5.9], [6.0, 9.8], [9.0, 13.1], [12.0, 15.3], [15.0, 17.5], [18.0, 19.2], [18.75, 12.6, "not fully relaxed"], [19.5, 12.5, "not fully relaxed"], [21.0, 16.8], [24.0, 12.5, "not fully relaxed"]], "RPBE": [[0.0, -0.1], [3.0, 4.3], [6.0, 7.2], [9.0, 9.5], [9.75, 9.3], [10.5, 6.8, "not fully relaxed"], [12.0, 6.5, "not fully relaxed"]]}, "last_stress_before_it_first_gave_way_GPa": {"r²SCAN": 9.7}, "strength_GPa": {"r²SCAN": 12.5, "PBEsol": 19.2, "RPBE": 9.5}, "r²SCAN_at_the_highest_stress": {"mean_sideways_stress_GPa": 10.6, "shear_stress_on_the_plane_GPa": 0.7}, "r²SCAN_structures": {"most_stretched_bond": {"atoms": "Cu–Cu", "length_A": {"at_0_percent": 2.59, "at_the_highest_stress": 3.74}, "its_nearer_atom_from_a_boundary_A": 4.0}, "roomiest_hole": {"at_0_percent": {"radius_to_the_nearest_nucleus_A": 2.0, "that_atom's_first_distance_from_a_boundary_A": 1}, "at_the_highest_stress": {"radius_to_the_nearest_nucleus_A": 2.1, "that_atom's_first_distance_from_a_boundary_A": 2}, "at_15_percent_not_fully_relaxed": {"radius_to_the_nearest_nucleus_A": 3.2, "that_atom's_first_distance_from_a_boundary_A": 2}}, "largest_sideways_slip_between_neighbours_A": {"at_the_highest_stress": 0.5, "at_15_percent_not_fully_relaxed": 2.0}}}, "result": {"strength_GPa": {"r²SCAN": 12.5, "PBEsol": 19.2, "RPBE": 9.5}, "change_from_the_perfect_crystal_percent": {"r²SCAN": -47.3, "PBEsol": -22.7, "RPBE": -47.1}, "agreement": "The methods span 50% of the highest strength. In r²SCAN, PBEsol and RPBE it's weaker than the perfect crystal. In r²SCAN a boundary rearranged before its highest stress, so that comparison is less sure."}, "structure": {"about": "The bicrystal at its highest stress, relaxed in r²SCAN, in Cartesian Å. Its boundaries began near 0.5 and 0.0 of its height.", "cell": [[2.533, 0.0, 0.0], [1.267, 9.73, 0.0], [0.0, 0.0, 26.143]], "atoms": ["Cu 2.54 6.39 0.03", "Cu 1.28 8.10 1.43", "Cu 1.27 0.70 1.47", "Cu 2.54 2.99 1.50", "Cu 1.28 5.31 1.93", "Cu 2.54 7.02 3.44", "Cu 1.28 9.41 3.59", "Cu 1.28 2.01 3.68", "Cu 2.54 4.29 3.89", "Cu 1.28 5.97 5.49", "Cu 2.54 8.35 5.63", "Cu 2.54 0.99 5.78", "Cu 1.27 3.32 5.95", "Cu 2.54 4.96 7.57", "Cu 1.27 7.32 7.69", "Cu 2.53 9.68 7.84", "Cu 2.53 2.30 8.02", "Cu 1.27 3.93 9.65", "Cu 2.53 6.31 9.77", "Cu 1.26 8.63 9.90", "Cu 1.26 1.29 10.08", "Cu 2.53 2.93 11.75", "Cu 1.26 5.32 11.83", "Cu 2.53 7.60 12.04", "Cu 1.26 9.91 12.06", "Cu 1.26 3.84 13.85", "Cu 2.53 1.59 14.11", "Cu 2.53 9.01 14.21", "Cu 1.26 6.64 14.21", "Cu 2.53 4.91 15.79", "Cu 1.26 2.56 16.13", "Cu 2.53 0.21 16.34", "Cu 2.53 7.60 16.41", "Cu 1.26 5.78 17.80", "Cu 2.53 3.50 18.14", "Cu 1.26 1.22 18.42", "Cu 1.26 8.64 18.60", "Cu 2.53 6.71 19.75", "Cu 1.26 4.47 20.14", "Cu 2.53 2.24 20.52", "Cu 1.26 0.02 20.79", "Cu 1.26 7.71 21.65", "Cu 2.53 5.50 22.10", "Cu 1.27 3.31 22.56", "Cu 2.53 1.16 23.01", "Cu 2.53 8.77 23.54", "Cu 1.27 6.59 24.01", "Cu 2.53 4.39 24.55", "Cu 1.27 2.24 25.24", "Cu 2.53 0.00 25.49"]}, "notes_on_the_results": {"doubts": ["At its highest point in r²SCAN the fixed cell also bears a shear stress, of up to 6% of its strength, so grains that were free to slide might give another value.", "In r²SCAN, the boundary gave way in part before its highest stress, so that is a rearranged structure's, and may depend much on the steps and the shaking."]}, "run_times": ["r²SCAN stresses of the perfect crystal, for its lattice, in VASP (1 atoms): 138 s on 16 vCPUs (AMD EPYC).", "PBEsol stresses of the perfect crystal, for its lattice, in VASP (1 atoms): 50 s on 16 vCPUs (AMD EPYC).", "RPBE stresses of the perfect crystal, for its lattice, in VASP (1 atoms): 86 s on 16 vCPUs (AMD EPYC).", "r²SCAN relaxation in VASP, 8 runs (50 atoms): 2,837 to 28,021 s each on 32 vCPUs (AMD EPYC, Intel Xeon).", "PBEsol relaxation in VASP, 11 runs (50 atoms): 1,059 to 7,455 s each on 32 vCPUs (AMD EPYC, Intel Xeon).", "RPBE relaxation in VASP, 7 runs (50 atoms): 1,099 to 12,656 s each on 32 vCPUs (AMD EPYC, Intel Xeon).", "r²SCAN relaxation in VASP, 14 runs (1 atoms): 114 to 246 s each on 16 vCPUs (AMD EPYC, Intel Xeon).", "PBEsol relaxation in VASP, 14 runs (1 atoms): 32 to 63 s each on 16 vCPUs (AMD EPYC, Intel Xeon).", "RPBE relaxation in VASP, 14 runs (1 atoms): 43 to 77 s each on 16 vCPUs (AMD EPYC, Intel Xeon)."]}